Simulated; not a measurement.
{"material": "amorphous Si₆₆Al₂₉Sr₅ oxynitride with 10% N", "family": "silicate, aluminate and oxynitride glasses", "design": {"Al": 29, "Mg": 0, "Sr": 5, "La": 0, "Y": 0, "Sc": 0, "Ta": 0, "Ti": 0, "nitrogen": 10}, "nominal_atomic_percent": {"Si": 24.27, "Al": 10.66, "Sr": 1.84, "O": 56.9, "N": 6.32}, "method": "One small cell of this glass, which a learned potential quenched from the melt. r²SCAN in the DFT code relaxed the atoms without spin, in a cell whose volume the potential had set, and HSE06 was run on the result. A gap lies between a cell's highest filled and lowest empty levels at Γ, so tail and defect states count. The formation energy is from the elements' crystals and O₂ and N₂ molecules, with no correction. The quench is many orders of magnitude faster than any real melt's, and the glass has no hydrogen or pores, so a deposited film may be denser or lighter. This composition may crystallise, unmix or lose nitrogen when it is really melted.", "check_against_measurements": "None of these values has been checked against measurements.", "atoms_in_the_cell": {"Al": 9, "N": 5, "O": 46, "Si": 19, "Sr": 2}, "shows_crystalline_order": false, "formation_energy_ev_per_atom": -2.78, "r2scan_gap_ev": 4.036, "hse06_gap_ev": 4.973, "relaxation": {"converged": true, "steps": 6, "energy_change_ev": -0.09, "largest_force_left_ev_per_angstrom": 0.037}, "structure_from_the_learned_potential": {"cubic_cell_side_angstrom": 10.347, "positions_angstrom": {"Al": [[3.037, 7.716, 5.398], [4.246, 2.558, 7.822], [9.657, 4.167, 2.766], [7.374, 3.568, 5.26], [9.746, 7.569, 9.05], [5.568, 5.609, 5.461], [5.849, 1.215, 2.372], [0.978, 10.22, 5.589], [8.718, 5.137, 0.009]], "N": [[0.677, 1.685, 5.851], [6.464, 4.618, 4.117], [1.584, 3.931, 5.285], [1.711, 9.991, 3.887], [3.751, 6.034, 5.761]], "O": [[0.314, 5.583, 2.887], [3.001, 6.257, 2.439], [5.675, 6.203, 8.377], [8.878, 9.016, 8.673], [6.45, 9.712, 6.278], [1.552, 7.216, 4.514], [1.72, 1.962, 10.314], [4.452, 8.618, 4.907], [3.636, 3.517, 6.481], [8.987, 6.8, 0.024], [9.715, 3.933, 6.905], [3.198, 1.371, 5.177], [9.784, 9.659, 6.312], [6.093, 2.902, 1.895], [1.696, 5.153, 7.583], [6.543, 4.477, 6.71], [8.135, 4.574, 1.799], [0.138, 0.807, 8.498], [5.102, 3.638, 8.855], [7.466, 0.71, 2.862], [7.155, 8.702, 4.043], [2.538, 10.124, 8.965], [10.14, 4.514, 9.456], [9.487, 9.231, 3.256], [0.003, 2.872, 1.861], [9.693, 6.434, 7.612], [5.465, 1.346, 7.688], [2.506, 1.997, 7.803], [5.701, 0.276, 0.83], [7.451, 8.826, 1.466], [1.108, 8.018, 2.064], [8.011, 0.909, 7.728], [1.104, 7.961, 8.906], [4.483, 0.587, 3.184], [5.754, 8.429, 9.721], [5.533, 5.516, 1.752], [6.485, 7.085, 5.744], [3.702, 7.932, 8.141], [4.911, 8.119, 1.816], [9.162, 3.585, 4.478], [2.358, 1.898, 2.561], [2.08, 8.982, 6.531], [0.544, 0.261, 1.496], [7.015, 1.925, 5.563], [3.944, 6.552, 10.338], [7.445, 4.408, 9.35]], "Si": [[6.014, 8.552, 5.224], [0.672, 9.466, 2.647], [2.287, 8.714, 8.181], [4.769, 7.274, 9.142], [6.687, 0.882, 6.721], [1.128, 1.802, 1.495], [0.043, 3.232, 5.587], [2.648, 4.897, 6.244], [1.651, 1.127, 8.949], [9.314, 10.247, 7.777], [6.224, 4.707, 8.336], [2.26, 2.415, 5.985], [1.495, 6.692, 2.958], [0.08, 5.007, 7.952], [6.504, 4.4, 2.449], [5.935, 9.007, 0.874], [4.332, 6.599, 1.57], [7.912, 9.526, 2.867], [2.973, 0.806, 3.637]], "Sr": [[6.912, 1.972, 9.848], [9.15, 7.428, 5.377]]}}, "structure_relaxed_by_dft": {"cubic_cell_side_angstrom": 10.347, "positions_angstrom": {"Al": [[3.028, 7.724, 5.388], [4.245, 2.586, 7.809], [9.677, 4.148, 2.75], [7.391, 3.587, 5.277], [9.738, 7.575, 9.07], [5.564, 5.627, 5.487], [5.857, 1.228, 2.387], [0.965, 10.206, 5.571], [8.736, 5.141, 0.009]], "N": [[0.692, 1.67, 5.817], [6.48, 4.645, 4.132], [1.596, 3.914, 5.28], [1.714, 9.982, 3.88], [3.76, 6.048, 5.779]], "O": [[0.343, 5.553, 2.862], [3.022, 6.262, 2.464], [5.694, 6.228, 8.394], [8.854, 9.012, 8.661], [6.425, 9.729, 6.256], [1.553, 7.178, 4.514], [1.696, 1.948, 10.302], [4.443, 8.599, 4.863], [3.646, 3.518, 6.45], [9.005, 6.799, 0.052], [9.715, 3.93, 6.889], [3.218, 1.389, 5.156], [9.772, 9.638, 6.296], [6.112, 2.916, 1.91], [1.681, 5.176, 7.562], [6.555, 4.499, 6.732], [8.153, 4.581, 1.802], [0.143, 0.777, 8.468], [5.093, 3.659, 8.86], [7.466, 0.718, 2.893], [7.137, 8.695, 4.041], [2.54, 10.118, 8.966], [10.138, 4.492, 9.455], [9.478, 9.228, 3.259], [10.344, 2.842, 1.846], [9.659, 6.414, 7.648], [5.469, 1.367, 7.689], [2.505, 2.007, 7.797], [5.708, 0.293, 0.836], [7.45, 8.849, 1.475], [1.1, 7.996, 2.059], [8.01, 0.905, 7.711], [1.094, 7.969, 8.897], [4.496, 0.571, 3.185], [5.755, 8.445, 9.733], [5.545, 5.53, 1.767], [6.475, 7.115, 5.778], [3.707, 7.931, 8.131], [4.923, 8.122, 1.826], [9.173, 3.584, 4.467], [2.358, 1.872, 2.546], [2.081, 8.98, 6.529], [0.547, 0.236, 1.493], [7.003, 1.945, 5.562], [3.949, 6.569, 0.0], [7.442, 4.408, 9.369]], "Si": [[5.994, 8.56, 5.212], [0.666, 9.443, 2.648], [2.286, 8.708, 8.183], [4.768, 7.295, 9.157], [6.679, 0.893, 6.716], [1.132, 1.774, 1.487], [0.052, 3.22, 5.579], [2.644, 4.904, 6.234], [1.648, 1.114, 8.931], [9.307, 10.227, 7.761], [6.226, 4.722, 8.36], [2.267, 2.421, 5.95], [1.502, 6.679, 2.956], [0.076, 4.998, 7.956], [6.516, 4.416, 2.457], [5.937, 9.022, 0.887], [4.337, 6.608, 1.576], [7.908, 9.531, 2.879], [2.982, 0.797, 3.633]], "Sr": [[6.911, 1.961, 9.846], [9.057, 7.402, 5.446]]}}, "run_times": ["a learned potential's quench at 7 K/ps in LAMMPS, 4 melts to a run, 4 runs (399 to 400 atoms): 3,951 to 4,162 s each on 4 vCPUs (AMD EPYC).", "a learned potential's quench of 6 small cells in LAMMPS (79 atoms): 307 s on 4 vCPUs (AMD EPYC).", "r²SCAN relaxation, 6 runs (79 to 82 atoms): 16 to 73 s each on 16 vCPUs (AMD EPYC, Intel Xeon).", "r²SCAN single point, 6 runs (79 to 82 atoms): 6 to 20 s each on 16 vCPUs (AMD EPYC, Intel Xeon).", "HSE06 single point, 6 runs (79 to 82 atoms): 14 to 29 s each on 16 vCPUs (AMD EPYC)."]}